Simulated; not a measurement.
{"film": "amorphous Ga–Zn oxide (Ga:Zn = 1:5)", "defect": "one F in place of an O", "series": "F atoms in place of O in amorphous Ga–Zn oxide (Ga:Zn = 1:5), from site to site", "method": "Plane-wave PAW DFT in our DFT code, at the one k-point (¼, ¼, ¼) and at the film's own fixed lattice. r²SCAN found the structures, with the middle of a smooth cutoff at 330 eV in the searches and then at 540 eV. HSE06, DD-PBE0 and HISS are single points at those structures, at 510 eV. DD-PBE0 has 1/ε∞ = 0.288 of exact exchange, by the film's calculated ε∞, and HISS is a double range-separated hybrid. An even number of electrons was relaxed without spin, and then tested for a lower magnetic state in r²SCAN, but not in the hybrids. \"HSE06, relaxed\" is no single point, but has each structure converged again in HSE06. At each charge DFT relaxed starting structures about the site. Where a first round of those gave a form of the wanted sort, with an even number of electrons, a learned potential proposed more. The lowest form of that sort was taken, which needn't be the lowest in the cell. Where hops were searched, it then settled, step by step, into any lower minimum that it reaches with its charge kept, either over less than 0.2 eV or, if that minimum is no hop away, by a way no higher than its lowest hop. The film wasn't annealed about it. At +1 it's the ion F⁻ at the chosen O's site, or within 2.5 Å of it. At −1, r²SCAN searched for a form that traps two further electrons on metals, of which one lies within 4.2 Å of that site or of the ion. Where there is none, or the level (+1/−1) lies over the conduction edge, it's a shallow donor as far as this search shows, and any such trap is at most metastable. Its starts had the ion at or beside its site, so that form and level are for an ion that has had no time to diffuse away. Parting into a neutral vacancy and a distant ion is often lower, and is estimated apart, where both were calculated. That adds the vacancy's formation energy to that of the added ion that is its cell's lowest in r²SCAN, with no interaction or barrier. Charge 0 wasn't searched, since all three traps of one electron that we tested gave it to the band in a larger cell. A hop moves the defect by over 1.5 Å, or changes which anions are bonded to each other. It keeps its charge all the way, and in r²SCAN has a barrier back of at least 0.15 eV. Ways on which the charge leaves for a band weren't aimed at, and don't count. A move of under 2.5 Å counts only if the ion both loses a metal and gains one. Changing places with an O was hardly searched. A hop may only cross the void that it's in, and leaving that can take several times as much, so the lowest doesn't show how mobile it is. Its hops were aimed at places between the film's atoms. Most leave its own site vacant, though an O may move in. Those by way of a second vacancy, which may be far lower, weren't searched. A hop's barrier is r²SCAN's highest saddle over the start, with no zero-point energy or correction for images. Where it has several, those within 0.1 eV of that one were tested too, and some lower ones, as where its prefactor is large. Its rate adds the waiting time over any of them that lengthens the wait by a quarter or more in some method. An untested one may still be the slowest. A rate is along that one way, and counts no time in any minimum but the start. A hop's end may fall further. A single hop may be undone, so these aren't the activation energies of diffusion. Climbing-image nudged elastic bands (NEBs) ran towards the likeliest neighbouring minima. A saddle was sought at each hump, and any that converged was relaxed down both sides, until saddles, or NEBs with no hump, joined the two ends, or a few rounds had run. The lowest hops found are given, with each sort of end in turn. Rates are from harmonic transition-state theory with quantum modes and no thermal expansion, times Skodje and Truhlar's tunnelling factor for a parabolic barrier. A prefactor is one saddle's rate divided by exp(−barrier/kT), so it includes the zero-point energy, which the barrier leaves out. Every method's rate has r²SCAN's prefactor, in which any other mode within 15 cm⁻¹ of zero counts as 15. The modes are the whole cell's, at the lower cutoff. Structures and charges are r²SCAN's. A way that was still unjoined after a few rounds of NEBs was dropped, unless those put it under every joined hop, in which case more were run. In, Ga and Zn count as bonded to O, F or N within 2.65, 2.35 and 2.5 Å, and to Cl within 0.35 more. Two anions are bonded within 2.1 Å, or 2.3 with Cl. A metal's count of O leaves out an added O₂. Its bond to O is broken or made if it passes that length by 0.15 Å on both sides.", "film's_making": "The film is modelled by 7 cubic, periodic and stoichiometric cells of 150 atoms, with no surface and no hydrogen of their own. A learned potential cooled each from a melt, at 30 K/ps from 1,900 to 700 K, at no pressure. Most compositions were cooled more slowly, but those like this one then tend to crystallise. 1 more of this film's cells was dropped for beginning to crystallise. r²SCAN relaxed the cells to zero pressure, though a cube keeps a shear stress of about 1 GPa, and aged them: it put a vacancy (neutral, and +2) or a proton at each O, or a hydride beside each metal atom, relaxed, undid that and relaxed again, and kept any form that was over 0.04 eV lower with no O–O or metal–metal bond. A wider search can still find lower ones. A sputtered or ALD film isn't made so, and its structure may differ.", "known_errors": "At 14 sites of seven such defects in two compositions, r²SCAN's search was repeated with about twice the starts and paths. Two, of F and Cl in an O's place, found lower starts and hadn't ended. Of the others' 14 lowest barriers, eight stayed within 0.05 eV, and six fell, by 3 to 23%, so a lower hop is often missed. Converged again in cells four times as large, in r²SCAN at the lower cutoff, 13 barriers moved by 0.06 eV (root mean square; 4% of their mean), and one of them by about 20%. Another, which moves 26 atoms, didn't converge there. At the same structures, 94 r²SCAN barriers, none of them O₂'s, differed in VASP by 0.05 eV (root mean square; 4% of their mean), and the oxide ion's by 9%. Against the RPA at the same structures, 131 barriers of F, Cl, N₂ and the oxide ion differed by 8% in r²SCAN, 4% in HSE06, 5% in DD-PBE0 and 14% in HISS (root mean squares, over their mean of 1.3 eV). These defects' prefactors weren't tested, and nor was the harmonic approximation.", "lab_check": "We know of no measured barrier or rate that is surely this defect's, so these values are unchecked.", "cell": {"atoms": "Ga12 Zn60 O78", "side_Å": 12.43, "film's_density_g/cm³": 5.27}, "site": "cell 2, site 108 (Zn4), an O that was chosen at random, apart from its cell's others", "charges": [{"charge": "+1", "start": {"it_is": "a fluoride ion", "its_anions": [{"atom": "F", "its_metals_(and_how_many_O_each_has)": "Zn at 2.04 Å (3 O), Zn at 2.13 Å (3 O), Zn at 2.15 Å (3 O)", "Bader_charge_e": -0.79}]}, "search": "54 relaxations at neighbouring places, 32 NEBs and 27 saddles, some of which may be the same", "hops": [{"hop": "F moves to another place", "its_move_Å": 3.32, "its_metals": {"kept": "Zn", "lost": "Zn2", "gained": "Zn"}, "from_its_site_at_the_start_and_the_end_Å": [0.8, 3.2], "an_O_ends_within_1_Å_of_where_it_was": false, "saddles_on_the_way": 1, "film's_change": {"furthest_move": "F by 3.32 Å", "move_over_0.5_Å": "1 F, 3 O and 7 Zn", "bonds_broken": "4 Zn–O", "bonds_made": "6 Zn–O"}, "saddle": {"its_unstable_mode_moves_most": "F", "its_anions": [{"atom": "F", "its_metals_(and_how_many_O_each_has)": "Zn at 1.86 Å (3 O), Zn at 2.47 Å (4 O)", "Bader_charge_e": -0.78}], "atoms_within_3.5_Å_of_the_moving_F_xyz": "F 0.00 0.00 0.00; Zn 1.33 -0.14 -1.29; Zn -1.49 -1.51 -1.27; O -2.45 -1.16 0.42; O 0.30 -2.36 -1.38; Ga -0.23 1.87 2.23; O 1.70 1.73 -1.66; O -1.92 1.83 1.31; O 1.20 2.42 1.21; Zn -1.96 2.26 -0.50; O -1.36 -0.27 -2.79; Ga 1.18 3.04 -0.56; Zn -3.13 0.31 1.37; Zn 0.80 -3.36 0.11", "imaginary_wavenumber_cm⁻¹": 64}, "end": {"it_is": "a fluoride ion", "its_anions": [{"atom": "F", "its_metals_(and_how_many_O_each_has)": "Zn at 1.95 Å (3 O), Zn at 2.02 Å (3 O)", "Bader_charge_e": -0.78}]}, "end_over_the_start_eV": {"r²SCAN": 0.78, "HSE06": 0.85, "DD-PBE0": 0.83, "HISS": 0.78, "HSE06, relaxed": 0.86}, "barrier_eV": {"r²SCAN": 1.01, "HSE06": 1.07, "DD-PBE0": 1.07, "HISS": 1.09, "HSE06, relaxed": 1.07}, "barrier's_range_across_methods": {"eV": 0.08, "percent_of_their_mean": 8}, "zero-point_change_eV": -0.01, "rates": {"100 °C": {"prefactor_THz": 22.0, "log10_of_the_rate_per_second": {"r²SCAN": -0.3, "HSE06": -1.1, "DD-PBE0": -1.2, "HISS": -1.4, "HSE06, relaxed": -1.2}, "range_in_decades": 1.1}, "250 °C": {"prefactor_THz": 24.0, "log10_of_the_rate_per_second": {"r²SCAN": 3.6, "HSE06": 3.1, "DD-PBE0": 3.0, "HISS": 2.8, "HSE06, relaxed": 3.0}, "range_in_decades": 0.8}, "400 °C": {"prefactor_THz": 24.0, "log10_of_the_rate_per_second": {"r²SCAN": 5.8, "HSE06": 5.4, "DD-PBE0": 5.3, "HISS": 5.2, "HSE06, relaxed": 5.3}, "range_in_decades": 0.6}}}], "barriers_of_the_other_hops_that_were_found,_in_r²SCAN_at_the_lower_cutoff_eV": [1.18, 1.59, 2.61, 2.81, 2.83], "notes": ["While its hops were searched, it settled 0.39 eV under the first search's lowest form, in r²SCAN, and they start from there."]}], "note_on_the_runs": "A run of rough relaxations has up to four, with the time of all and the steps of the longest.", "run_times": ["rough r²SCAN relaxations of a search, in our DFT code, 15 runs (150 atoms): 319 to 1,752 s each on 4 vCPUs (AMD EPYC, AMD EPYC 9755, Intel Xeon).", "rough r²SCAN bands, with their saddles and descents, in our DFT code, 32 runs (150 atoms): 192 to 1,972 s each on 4 vCPUs (AMD EPYC, AMD EPYC 9755, Intel Xeon).", "r²SCAN saddle search and single point, in our DFT code (150 atoms): 217 s on 8 vCPUs (AMD EPYC 9755).", "single points in HSE06, DD-PBE0, HISS, with the search for lower states, in our DFT code, 2 runs (150 atoms): 36 to 38 s each on one H100.", "HSE06 saddle search and single point, in our DFT code (150 atoms): 22 s on one H100.", "r²SCAN relaxation and single point, in our DFT code (150 atoms): 213 s on 8 vCPUs (AMD EPYC 9755).", "HSE06 relaxation and single point, in our DFT code (150 atoms): 21 s on one H100.", "the whole cell's rough r²SCAN force constants, by finite differences, in our DFT code, 2 runs (150 atoms): 148 to 151 s each on one H100."]}